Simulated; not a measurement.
{"formula": "CaNiGeSi", "space_group": "Cmcm", "property": "Bader charges", "method": {"name": "r²SCAN, with Bader's analysis of the density", "program": "our DFT code", "known_error": "In our tests on over 100 crystals, our DFT code's and VASP's mean charges of an element differed by 0.01 e in the median, and by about 0.3 e at most, in perchlorates, where our DFT code's match a calculation with all the electrons."}, "notes": ["A Bader charge is not an oxidation state: in a salt it's usually smaller, and in an alloy it also counts how the atoms share the space.", "Our own script averages the atoms' charges, and gives any maximum of the density on a bond between two like atoms of a non-metal or metalloid to those atoms.", "Electrons between the atoms, as in an electride, count as an atom's unless the density has a maximum there."], "values": {"mean_charges_e": {"Ca": 1.38, "Ni": -0.8, "Ge": -0.7, "Si": 0.12}, "mean_basin_volumes_Å3": {"Ca": 13.0, "Ni": 15.8, "Ge": 24.5, "Si": 15.7}}, "structure": {"cell": {"a": 4.087, "b": 17.077, "c": 3.958}, "sites": [["Ca", "4c", 0, 0.11, 0.25], ["Ni", "4c", 0, 0.3188, 0.25], ["Ge", "4c", 0, 0.4568, 0.25], ["Si", "4c", 0, 0.7502, 0.25]], "relaxed_in": "r²SCAN", "starting_structure": "a guess, made by putting other elements into another crystal's structure, and relaxing or resizing it with learned potentials"}, "ground_state": {"method": "r²SCAN", "program": "our DFT code", "energy_above_hull_meV_per_atom": 0, "magnetic_order": "none"}, "run_times": {"this_property": ["Our DFT code, r²SCAN single point with Bader charges (8 atoms, 630 k-points): 31 s on 4 vCPUs (AMD EPYC)."]}}